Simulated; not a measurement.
{"series": "Local modes of Sn_Si–H_i(-1) across hosts", "what_changes": "the host", "about": "These values are gathered from the members' own records, and the series may have further members that aren't given here. A pair of members is compared in the methods that have both. The methods disagree on it if two put it in opposite orders, each by more than any stated margin, and it's otherwise too close to tell if one is within that margin. Signs are counted likewise. A percentage is null where the mean size is within the margin. Agreement between methods doesn't show that they're right.", "quantities": [{"quantity": "the harmonic wavenumber of the highest local vibrational mode of the defect's light atoms and their neighbours, in cm⁻¹", "methods_and_checks": ["Plane-wave PAW DFT in VASP, by finite displacements, in cells of 64 to 224 sites. Each method relaxes the defect itself, on one fixed lattice. A mode counts as local only outside the host's phonon bands, so a defect with none may still vibrate faster than one whose mode lies in a gap between them. Another method's value is for the mode that is highest in r²SCAN, though it may not be that method's own highest. It's r²SCAN's value times their ratio, which may be from a smaller cell or fewer k-points. A small v is a vacancy. For modes of H, r²SCAN passed a check against 43 measured lines, mostly stretches, in Si, Ge, III–V and II–VI compounds and oxides. Taking the anharmonic fundamental where one is given, it was 3.3% off on average and 12% at worst, and its changes between defects in one host were 15% off, with the right sign in all 61 that were over 3%. Ten of those stretches have only a harmonic value, which was 5% too high on average. With the same anharmonic shifts, HSE06 was about 4% off (mostly too high), PBEsol 6% (mostly too low) and RPBE 3%."], "members": [{"member": "silicon", "note": "In r²SCAN it lies 168% above the host's phonon bands. The light atom with the largest share is H (98%), which is nearest to Si at 1.62 Å.", "r²SCAN": 1389.0, "HSE06": 1364.0, "PBEsol": 1255.0, "RPBE": 1318.0}, {"member": "α-quartz SiO₂", "note": "In r²SCAN it lies 159% above the host's phonon bands. The light atom with the largest share is H (93%), which is nearest to O at 0.99 Å.", "r²SCAN": 3175.0, "HSE06": 3259.0, "PBEsol": 2918.0, "RPBE": 3072.0}], "agreement": {"margin": 10.0, "all methods": {"on_each_member's_sign": {"agree": 2, "disagree": 0}, "on_each_pair's_order": {"agree": 1, "disagree": 0}}, "HSE06 against r²SCAN": {"on_each_member's_sign": {"agree": 2, "disagree": 0}, "on_each_pair's_order": {"agree": 1, "disagree": 0}, "mean_difference": 29.5, "mean_absolute_difference_as_percent_of_the_mean_size": 2.4, "mean_absolute_difference_in_changes_between_members_as_percent_of_their_mean_size": 6.1}, "PBEsol against r²SCAN": {"on_each_member's_sign": {"agree": 2, "disagree": 0}, "on_each_pair's_order": {"agree": 1, "disagree": 0}, "mean_difference": -196.0, "mean_absolute_difference_as_percent_of_the_mean_size": 8.6, "mean_absolute_difference_in_changes_between_members_as_percent_of_their_mean_size": 6.9}, "RPBE against r²SCAN": {"on_each_member's_sign": {"agree": 2, "disagree": 0}, "on_each_pair's_order": {"agree": 1, "disagree": 0}, "mean_difference": -87.0, "mean_absolute_difference_as_percent_of_the_mean_size": 3.8, "mean_absolute_difference_in_changes_between_members_as_percent_of_their_mean_size": 1.8}}}]}